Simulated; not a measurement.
{"film": "amorphous In–Ga–Zn oxide (In:Ga:Zn = 1:2:1)", "defect": "an oxygen vacancy", "series": "Oxygen vacancies in amorphous In–Ga–Zn oxide (In:Ga:Zn = 1:2:1), from site to site", "method": "Plane-wave PAW DFT in our DFT code, at the one k-point (¼, ¼, ¼) and at the film's own fixed lattice. r²SCAN found the structures, with the middle of a smooth cutoff at 330 eV in the searches and then at 540 eV. HSE06, DD-PBE0 and HISS are single points at those structures, at 510 eV. DD-PBE0 has 1/ε∞ = 0.287 of exact exchange, by the film's calculated ε∞, and HISS is a double range-separated hybrid. An even number of electrons was relaxed without spin, and then tested for a lower magnetic state in r²SCAN, but in the hybrids only at saddles with a narrow gap. \"HSE06, relaxed\" is no single point, but has each structure converged again in HSE06. At each charge DFT relaxed starting structures about the site, and for a full shell that stayed there a learned potential proposed more. The lowest form at the site was taken, which needn't be the lowest in the cell. Where hops were searched, it then settled, step by step, into any lower minimum that it reaches with its electrons kept, either over less than 0.2 eV or, if that minimum is no hop away, by a way no higher than its lowest hop. Values are for the settled form unless they say otherwise. A vacancy lies at that O site of the perfect film which is left over when all O are matched to those by the least movement, so it can move while trapped electrons stay on some of the same metals. An ionised one often settles at another site, and its main level then includes that move. Annealing, which wasn't done, would let an ionised one find lower sites and the glass close up further about it, and so raise its levels. A hop moves an O or H by over 1.5 Å to another site, or changes what an H is bonded to. It keeps any trapped electrons at every minimum and saddle on its way, and in r²SCAN has a barrier back of at least 0.15 eV. Its barrier is r²SCAN's highest saddle over the start, with no zero-point energy or correction for images. Where it has several, those within 0.1 eV of that one were tested too, and some lower ones, as where its prefactor is large. Its rate adds the waiting time over any of them that lengthens the wait by a quarter or more in some method. An untested one may still be the slowest. A rate is along that one way, and counts no time in any minimum but the start. A hop's end may fall further. A single hop may be undone, so these aren't the activation energies of diffusion. Climbing-image nudged elastic bands (NEBs) ran towards the likeliest neighbouring minima. A saddle was sought at each hump, and any that converged was relaxed down both sides, until saddles, or NEBs with no hump, joined the two ends, or a few rounds had run. The lowest hops found are given, with each sort of end in turn. Rates are from harmonic transition-state theory with quantum modes and no thermal expansion, times Skodje and Truhlar's tunnelling factor for a parabolic barrier. A prefactor is one saddle's rate divided by exp(−barrier/kT), so it includes the zero-point energy, which the barrier leaves out. Every method's rate has r²SCAN's prefactor, in which any other mode within 15 cm⁻¹ of zero counts as 15. The modes are the whole cell's, at the lower cutoff. Structures and charges are r²SCAN's. In, Ga and Zn count as bonded to O within 2.65, 2.35 and 2.5 Å, and to H within 2.45, 2.2 and 2.25. A bond to O is broken or made if it passes that by 0.15 Å on both sides. Coordinates are in Å from the O, the vacant site, the H or the middle of two H.", "film's_making": "The film is modelled by 8 cubic, periodic and stoichiometric cells of 171 atoms, with no surface and no hydrogen of their own. A learned potential cooled each from a melt, at 10 K/ps from 1,900 to 700 K, at no pressure. r²SCAN relaxed the cells to zero pressure, though a cube keeps a shear stress of about 1 GPa, and aged them: it put a vacancy (neutral, and +2) or a proton at each O, or a hydride beside each metal atom, relaxed, undid that and relaxed again, and kept any form that was over 0.04 eV lower with no O–O or metal–metal bond. A wider search can still find lower ones. A sputtered or ALD film isn't made so, and its structure may differ.", "known_errors": "At 34 sites r²SCAN's search was repeated with twice the effort and another seed. Of their 50 lowest barriers, 37 stayed within 0.05 eV. The rest moved by a median of 24%, and three several-fold, mostly as the defect began in another form. At the full cutoff and with opposite finite differences, 12 hops' r²SCAN prefactors moved by 0.08 of a decade (root mean square; 20%), but the harmonic approximation itself wasn't tested. Converged again in cells eight times as large, in r²SCAN at the lower cutoff, 61 barriers moved by 0.10 eV (root mean square; 12% of their mean), and most where the defect rearranges the film widely. Nine more had saddles whose filled level lay over r²SCAN's conduction edge or within 0.3 eV of it, and at least four of those ionised. Even with their electrons kept at the defect, the nine fell by 25% on average (17% in HSE06 at those structures), and two by over 75%. At the same structures, 31 r²SCAN barriers differed in VASP by 0.05 eV (root mean square; 6%). Against the RPA at the same structures, 36 barriers of defects with H were on average 12% lower in r²SCAN, and 7 to 8% in HSE06 and DD-PBE0, while HISS's scattered by 12%. For 24 of bare vacancies, the root mean square difference was 5% in HSE06 and DD-PBE0, 10% in r²SCAN and 14% in HISS. ", "lab_check": "We found no measured barrier or rate that is known to be this defect's, so these values are unchecked. Models of films' anneals and transistors' drift that were built on like calculations have missed their tests against measurements.", "cell": {"atoms": "In18 Ga36 Zn18 O99", "side_Å": 12.83, "film's_density_g/cm³": 5.66}, "site": "cell 3, site 118 (InGaZn), an O that was chosen at random, apart from its cell's others", "charges": [{"charge": "+2", "start": {"vacant_O_site_in_the_perfect_film": {"its_metals_(and_how_many_O_each_has)": "Ga at 1.84 Å (4 O), Zn at 1.92 Å (5 O), In at 2.10 Å (6 O)", "Bader_charge_e": -1.29, "electron's_potential_energy_over_the_mean_at_O_eV": 0.4}}, "search": "14 relaxations at neighbouring places, 43 NEBs and 38 saddles", "hops": [{"hop": "the vacancy moves", "saddles_on_the_way": 3, "at_the_highest": "a rearrangement on the way", "film's_change": {"furthest_move": "O by 1.75 Å", "move_over_0.5_Å": "5 O, 2 Ga and 2 Zn", "bonds_broken": "1 In–O, 2 Ga–O and 4 Zn–O", "bonds_made": "2 Ga–O and 2 Zn–O"}, "saddle": {"its_unstable_mode_moves_most": "O", "moving_O's_metals": "Ga at 1.84 Å (4 O), Zn at 1.96 Å (4 O), In at 2.58 Å (6 O)", "atoms_within_3.5_Å_of_the_moving_O_xyz": "O 0.00 0.00 0.00; Ga -0.40 1.15 -1.38; Zn -0.20 -1.45 1.30; In 2.30 1.13 0.26; O 1.23 1.98 -1.33; O -1.33 -0.38 2.52; O -1.53 2.49 -0.29; In -2.39 1.07 1.42; O 1.27 2.34 1.56; O 1.36 -0.63 -2.72; O -1.55 -2.71 0.57; Zn -2.14 -2.11 -1.07; O 1.65 -0.25 2.87; O -1.08 1.07 -3.07; Ga -0.24 3.29 0.93", "imaginary_wavenumber_cm⁻¹": 101}, "end": {"metals_about_the_emptied_site": "InGaZn2"}, "end_over_the_start_eV": {"r²SCAN": 0.56, "HSE06": 0.59, "DD-PBE0": 0.61, "HISS": 0.65, "HSE06, relaxed": 0.59}, "barrier_eV": {"r²SCAN": 1.03, "HSE06": 1.12, "DD-PBE0": 1.15, "HISS": 1.23, "HSE06, relaxed": 1.1}, "barrier's_range_across_methods": {"eV": 0.2, "percent_of_their_mean": 18}, "zero-point_change_eV": -0.06, "other_saddles_that_slow_it": [{"over_r²SCAN's_highest_eV": {"r²SCAN": -0.06, "HSE06": -0.06, "DD-PBE0": -0.05, "HISS": 0.0}, "imaginary_wavenumber_cm⁻¹": 82, "zero-point_change_eV": -0.07, "prefactor_THz": {"100 °C": 67.0, "250 °C": 52.0, "400 °C": 47.0}}, {"over_r²SCAN's_highest_eV": {"r²SCAN": -0.06, "HSE06": -0.08, "DD-PBE0": -0.07, "HISS": -0.03}, "imaginary_wavenumber_cm⁻¹": 134, "zero-point_change_eV": -0.05, "prefactor_THz": {"100 °C": 48.0, "250 °C": 39.0, "400 °C": 36.0}}], "rates": {"100 °C": {"prefactor_THz": 340.0, "log10_of_the_rate_per_second": {"r²SCAN": 0.2, "HSE06": -0.9, "DD-PBE0": -1.5, "HISS": -3.0, "HSE06, relaxed": -0.8}, "range_in_decades": 3.3}, "250 °C": {"prefactor_THz": 290.0, "log10_of_the_rate_per_second": {"r²SCAN": 3.9, "HSE06": 3.1, "DD-PBE0": 2.7, "HISS": 1.6, "HSE06, relaxed": 3.2}, "range_in_decades": 2.4}, "400 °C": {"prefactor_THz": 270.0, "log10_of_the_rate_per_second": {"r²SCAN": 6.0, "HSE06": 5.4, "DD-PBE0": 5.1, "HISS": 4.2, "HSE06, relaxed": 5.4}, "range_in_decades": 1.8}}, "notes": ["Its rates count the other saddles given too, while the barrier and the prefactor beside them are those of r²SCAN's highest alone. A height over it is from single points at both saddles, as the search left them, with spin tested only at a narrow gap. Relaxed HSE06 takes HSE06's."]}, {"hop": "the vacancy moves", "saddles_on_the_way": 2, "film's_change": {"furthest_move": "O by 2.96 Å", "move_over_0.5_Å": "4 O, 2 Ga and 1 Zn", "bonds_broken": "3 In–O, 4 Ga–O and 2 Zn–O", "bonds_made": "4 Ga–O and 2 Zn–O"}, "saddle": {"its_unstable_mode_moves_most": "O", "moving_O's_metals": "Ga at 1.87 Å (4 O), In at 2.17 Å (5 O), Zn at 2.32 Å (5 O)", "atoms_within_3.5_Å_of_the_moving_O_xyz": "O 0.00 0.00 0.00; Ga 1.31 -0.89 -0.99; In 1.43 1.50 0.64; Zn -1.23 -1.22 1.55; Ga -2.11 1.15 -0.96; O -2.62 -0.07 0.23; O 2.71 0.23 -0.53; O 0.17 2.44 1.92; O 0.91 -1.08 -2.78; O 2.02 -2.53 -0.66; O 0.62 -0.10 3.34", "imaginary_wavenumber_cm⁻¹": 124}, "end": {"metals_about_the_emptied_site": "InGa2"}, "end_over_the_start_eV": {"r²SCAN": 0.85, "HSE06": 0.78, "DD-PBE0": 0.79, "HISS": 0.8}, "barrier_eV": {"r²SCAN": 1.37, "HSE06": 1.35, "DD-PBE0": 1.38, "HISS": 1.42, "HSE06, relaxed": 1.35}, "barrier's_range_across_methods": {"eV": 0.08, "percent_of_their_mean": 6}, "zero-point_change_eV": -0.04, "rates": {"100 °C": {"prefactor_THz": 160.0, "log10_of_the_rate_per_second": {"r²SCAN": -4.2, "HSE06": -4.0, "DD-PBE0": -4.4, "HISS": -5.0, "HSE06, relaxed": -4.0}, "range_in_decades": 1.0}, "250 °C": {"prefactor_THz": 160.0, "log10_of_the_rate_per_second": {"r²SCAN": 1.0, "HSE06": 1.2, "DD-PBE0": 0.9, "HISS": 0.5, "HSE06, relaxed": 1.2}, "range_in_decades": 0.7}, "400 °C": {"prefactor_THz": 150.0, "log10_of_the_rate_per_second": {"r²SCAN": 4.0, "HSE06": 4.1, "DD-PBE0": 3.9, "HISS": 3.5, "HSE06, relaxed": 4.1}, "range_in_decades": 0.6}}, "notes": ["At the end, relaxing in HSE06 led to another structure, with a move of 0.8 Å, so that has no value."]}, {"hop": "the vacancy moves", "saddles_on_the_way": 1, "film's_change": {"furthest_move": "O by 2.68 Å", "move_over_0.5_Å": "3 O, 2 Zn, 1 Ga and 1 In", "bonds_broken": "2 In–O, 2 Ga–O and 2 Zn–O", "bonds_made": "1 In–O, 2 Ga–O and 1 Zn–O"}, "saddle": {"its_unstable_mode_moves_most": "O", "moving_O's_metals": "Zn at 1.92 Å (4 O), Zn at 1.97 Å (3 O), In at 2.24 Å (5 O)", "atoms_within_3.5_Å_of_the_moving_O_xyz": "O 0.00 0.00 0.00; Zn -0.08 0.88 1.71; Zn -1.29 1.05 -1.06; In -0.97 -2.01 0.16; Ga 1.98 0.95 -1.13; O -1.25 2.60 -0.10; O 0.69 -0.77 2.72; O 0.93 -2.76 0.16; O 0.95 1.51 -2.50; O -1.58 0.11 -2.64; O 2.99 -0.52 -1.19; Zn 1.89 -2.00 1.82; O 0.92 -1.41 -2.92; Ga 0.08 0.19 -3.39", "imaginary_wavenumber_cm⁻¹": 112}, "end": {"metals_about_the_emptied_site": "InZn3"}, "end_over_the_start_eV": {"r²SCAN": 0.8, "HSE06": 0.77, "DD-PBE0": 0.76, "HISS": 0.73, "HSE06, relaxed": 0.76}, "barrier_eV": {"r²SCAN": 1.45, "HSE06": 1.52, "DD-PBE0": 1.55, "HISS": 1.58}, "barrier's_range_across_methods": {"eV": 0.13, "percent_of_their_mean": 8}, "zero-point_change_eV": -0.01, "rates": {"100 °C": {"prefactor_THz": 140.0, "log10_of_the_rate_per_second": {"r²SCAN": -5.4, "HSE06": -6.3, "DD-PBE0": -6.7, "HISS": -7.2}, "range_in_decades": 1.7}, "250 °C": {"prefactor_THz": 160.0, "log10_of_the_rate_per_second": {"r²SCAN": 0.2, "HSE06": -0.4, "DD-PBE0": -0.7, "HISS": -1.0}, "range_in_decades": 1.2}, "400 °C": {"prefactor_THz": 170.0, "log10_of_the_rate_per_second": {"r²SCAN": 3.4, "HSE06": 2.9, "DD-PBE0": 2.7, "HISS": 2.4}, "range_in_decades": 1.0}}, "notes": ["At the saddle, relaxing in HSE06 led to another structure, with a move of 0.6 Å, so that has no value."]}]}, {"charge": "0", "start": {"vacant_O_site_in_the_perfect_film": {"its_metals_(and_how_many_O_each_has)": "Ga at 1.84 Å (4 O), Zn at 1.92 Å (5 O), In at 2.10 Å (6 O)", "Bader_charge_e": -1.29, "electron's_potential_energy_over_the_mean_at_O_eV": 0.4}, "trapped_electrons": {"of_the_highest_filled_level": "Ga with 3 O has 18% (and gains 0.60 e), In with 5 O has 12% (and gains 0.43 e), Zn with 4 O has 11% (and gains 0.22 e)", "closest_of_those_metals": "Ga–In at 2.59 Å, against 2.80 in the perfect film"}}, "search": "15 relaxations at neighbouring places, 19 NEBs and 20 saddles", "ionising": "It can give electrons to the conduction band. In r²SCAN the lowest such way found has its top 0.59 eV over the start. That is only an upper bound, and has no rate, since the band lies well over its true edge at this k-point. That way is lower than any hop that was found at this charge, so in r²SCAN it would probably ionise first.", "hops": [{"hop": "the vacancy moves", "saddles_on_the_way": 3, "film's_change": {"furthest_move": "O by 2.79 Å", "move_over_0.5_Å": "1 O and 1 Zn", "bonds_broken": "1 In–O, 1 Ga–O and 2 Zn–O", "bonds_made": "1 Ga–O and 1 Zn–O"}, "saddle": {"its_unstable_mode_moves_most": "O", "moving_O's_metals": "Zn at 1.85 Å (5 O), In at 2.00 Å (5 O)", "atoms_within_3.5_Å_of_the_moving_O_xyz": "O 0.00 0.00 0.00; Zn -1.78 -0.45 0.28; In 0.73 1.81 -0.42; O -0.78 -1.93 1.65; Ga 0.15 -0.58 2.60; O 2.14 1.17 -1.93; Zn 0.42 -3.08 0.68; Ga 1.31 -0.08 -2.94; O -2.89 1.02 -1.22; O 1.73 -1.69 -2.29; O 2.27 2.21 1.03; O -2.87 0.63 1.60; O -0.54 2.66 -1.99; O 3.34 -0.42 0.38; O -0.27 3.33 0.65", "imaginary_wavenumber_cm⁻¹": 94}, "end": {"trapped_electrons": {"of_the_highest_filled_level": "Ga with 3 O has 24% (and gains 0.77 e), Zn with 3 O has 19% (and gains 0.39 e)", "closest_of_those_metals": "Ga–Zn at 2.47 Å, against 3.20 in the perfect film"}, "metals_about_the_emptied_site": "In2GaZn"}, "end_over_the_start_eV": {"r²SCAN": 0.01, "HSE06": -0.05, "DD-PBE0": -0.07, "HISS": -0.15, "HSE06, relaxed": -0.05}, "barrier_eV": {"r²SCAN": 1.42, "HSE06": 1.41, "DD-PBE0": 1.43, "HISS": 1.47, "HSE06, relaxed": 1.41}, "barrier's_range_across_methods": {"eV": 0.06, "percent_of_their_mean": 4}, "zero-point_change_eV": 0.0, "rates": {"100 °C": {"prefactor_THz": 3.9, "log10_of_the_rate_per_second": {"r²SCAN": -6.6, "HSE06": -6.5, "DD-PBE0": -6.8, "HISS": -7.3, "HSE06, relaxed": -6.5}, "range_in_decades": 0.8}, "250 °C": {"prefactor_THz": 4.1, "log10_of_the_rate_per_second": {"r²SCAN": -1.0, "HSE06": -1.0, "DD-PBE0": -1.2, "HISS": -1.6, "HSE06, relaxed": -1.0}, "range_in_decades": 0.6}, "400 °C": {"prefactor_THz": 4.2, "log10_of_the_rate_per_second": {"r²SCAN": 2.0, "HSE06": 2.0, "DD-PBE0": 1.9, "HISS": 1.6, "HSE06, relaxed": 2.0}, "range_in_decades": 0.4}}}]}], "note_on_the_runs": "A run of rough relaxations has up to four, with the time of all and the steps of the longest.", "run_times": ["rough r²SCAN relaxations of a search, in our DFT code, 8 runs (170 atoms): 215 to 470 s each on 8 vCPUs (AMD EPYC, Intel Xeon).", "rough r²SCAN bands, with their saddles and descents, in our DFT code, 62 runs (170 atoms): 122 to 2,140 s each on 8 vCPUs (AMD EPYC, Intel Xeon).", "r²SCAN saddle search and single point, in our DFT code, 5 runs (170 atoms): 254 to 335 s each on 8 vCPUs (AMD EPYC).", "single points in HSE06, DD-PBE0, HISS, with the search for lower states, in our DFT code, 8 runs (170 atoms): 36 to 55 s each on one H200.", "HSE06 saddle search and single point, in our DFT code, 4 runs (170 atoms): 30 to 44 s each on one H200.", "r²SCAN relaxation and single point, in our DFT code, 4 runs (170 atoms): 218 to 278 s each on 8 vCPUs (AMD EPYC).", "HSE06 relaxation and single point, in our DFT code, 4 runs (170 atoms): 21 to 27 s each on one H200.", "the whole cell's rough r²SCAN force constants, by finite differences, in our DFT code, 6 runs (170 atoms): 157 to 216 s each on one H200.", "the whole cell's rough r²SCAN force constants, by finite differences, in our DFT code, 2 runs (170 atoms): 186 to 214 s each on one H100.", "single points in r²SCAN, HSE06, DD-PBE0, HISS, with the search for lower states, in our DFT code, 3 runs (170 atoms): 44 to 53 s each on one H100."]}